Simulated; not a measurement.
{"formula": "Ba4GdSbO8", "space_group": "Cmmm", "property": "orbital make-up of the electronic states", "method": {"name": "r²SCAN, with Löwdin's projections of the states", "program": "our DFT code", "known_error": "In our tests on 61 crystals, our DFT code and VASP agreed within 0.05 eV on a centre and 1 point on a share nine times in ten, but another choice of orbitals often changes a share by 10 to 60% of itself, and typically moves a centre by 0.1 eV, or by 0.3 for an early metal's d and 0.7 for a metal's p."}, "notes": ["Our DFT code projects the states on free atoms' orbitals, made orthogonal by Löwdin's method, and our own script averages over energy, so counts and shares are approximate.", "A shell's centre is the mean energy of the middle 80% of its filled states, over all its element's atoms, and its marks are the means around their 10% and 90% points. Its count includes its share of the bonds, so a formally empty shell has one too.", "What a shell has below the lowest energy that is counted, as in the 2s bands of N, O and F, is left out, so its count can be short.", "r²SCAN puts Gd's filled 4f states about 3 eV too high, and its empty ones too low.", "Energies are from the valence-band top, and states are counted down to −12 eV, or −17 for Ba 5p and Sb 5s. A shell may have gaps between its marks, so its centre is a mean and needn't be a level. Weight in a distant band can pull a mark far out, and the centre too.", "The shares of the highest filled and the lowest empty state are means over any states that are degenerate with them. Those within 0.3 eV can differ, since a flatter band nearby can outweigh that state.", "The rest of the states lies in shells that aren't named, such as most elements' outer s, or in no orbital, as between the atoms. Most metals' empty p shells aren't projected on, so their neighbours' counts and shares take in part of that weight.", "The empty d shell of Ba is projected on for the shares, and not for the counts.", "The d shells of Ba and Gd are wide enough to take in part of the neighbours' states, so their weight in the filled states can be too high.", "These states are calculated without spin–orbit coupling, which would split Ba 5p, Gd 4f and Sb 5p.", "The remaining notes are on the crystal's structure and ground state.", "The gap in r²SCAN is typically 20 to 30% too narrow, by our tests.", "r²SCAN can choose the wrong magnetic order, or give one to a crystal that really has none."], "caution": "The crystal's structure or ground state is in some doubt; see the notes after the results.", "structure": {"cell": {"a": 5.972, "b": 13.518, "c": 6.008}, "sites": [["Ba", "4i", 0, 0.3533, 0], ["Ba", "4j", 0, 0.1486, 0.5], ["Gd", "2a", 0, 0, 0], ["Sb", "2c", 0.5, 0, 0.5], ["O", "4i", 0, 0.1681, 0], ["O", "4j", 0, 0.3493, 0.5], ["O", "8o", 0.2633, 0, 0.2693]], "relaxed_in": "r²SCAN", "starting_structure": "a guess, made by putting other elements into another crystal's structure, and relaxing or resizing it with learned potentials"}, "values": {"filled_shells": {"Ba 5p": {"electrons_per_atom": 5.9, "centre_eV": -11.37, "lower_mark_eV": -11.8, "upper_mark_eV": -10.6}, "Gd 5d": {"electrons_per_atom": 1.4, "centre_eV": -2.84, "lower_mark_eV": -8.0, "upper_mark_eV": -1.4}, "Gd 4f": {"electrons_per_atom": 7.1, "centre_eV": -2.16, "lower_mark_eV": -2.7, "upper_mark_eV": -1.3}, "Sb 5s": {"electrons_per_atom": 0.7, "centre_eV": -7.89, "lower_mark_eV": -8.2, "upper_mark_eV": -7.7}, "Sb 5p": {"electrons_per_atom": 1.1, "centre_eV": -4.66, "lower_mark_eV": -5.3, "upper_mark_eV": -3.9}, "O 2p": {"electrons_per_atom": 5.2, "centre_eV": -2.01, "lower_mark_eV": -4.6, "upper_mark_eV": -0.8}}, "shares_within_0.3_eV_of_the_valence_band_top_percent": {"O 2p": 78, "Gd 4f": 11, "Ba 5d": 5, "the rest": 6}, "shares_within_0.3_eV_of_the_conduction_band_bottom_percent": {"Ba 5d": 93, "O 2p": 2, "the rest": 5}, "shares_of_the_highest_filled_state_percent": {"O 2p": 82, "Gd 4f": 10, "Ba 5d": 2, "the rest": 6}, "shares_of_the_lowest_empty_state_percent": {"Ba 5d": 95, "the rest": 5}, "other_spins_edge_below_the_valence_band_top_eV": 0.3, "other_spins_edge_above_the_conduction_band_bottom_eV": 0.0, "top_and_bottom_have_opposite_spins": false}, "ground_state": {"method": "r²SCAN", "program": "our DFT code", "energy_above_hull_meV_per_atom": 0, "magnetic_order": "ferromagnetic", "kind_of_order_is_decided_in_this_method": false}, "notes_on_the_results": {"notes": ["The highest energy at which Ba 5p holds most of the states is −10.76 eV, and the next band begins 2.55 eV above that.", "The remaining notes are on the crystal's structure and ground state.", "The magnetic order is undecided, since the lowest states are too close to rank with confidence.", "The gap depends on the order: in r²SCAN and on the same k-points, another state, with opposed spins and no net moment, has a gap that is 0.05 eV wider."]}, "run_times": {"this_property": ["Our DFT code, r²SCAN single point with density of states, 2 runs (14 atoms, 100 k-points, 900-point k-mesh for the density of states, spin-polarised): 76 to 92 s each on 16 vCPUs (Intel Xeon).", "Of these, the runs added for the analysis of the shells (methods run: r²SCAN) used 20 vCPU-minutes.", "Of these, the runs added for the analysis of the band edges (methods run: r²SCAN) used 25 vCPU-minutes.", "A calculation may also rest on runs that weren't added for it."]}}